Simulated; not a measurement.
{"property": "nucleation of a metal on a surface: a small cluster, flat against heaped", "metal": "Mo", "atoms": 3, "substrate": "Ag(111)", "series": ["Mo clusters on Ag(111), by the number of atoms", "Clusters of 3 atoms on Ag(111), by the metal", "Clusters of 3 Mo atoms, by the substrate"], "slab": "The slab was cut from the bulk crystal, and its lowest 32 atoms are held. Its cell has 64 atoms.", "method": "Plane-wave PAW DFT, with a dipole correction, a 3×3 k-mesh and 0.15 eV of Gaussian smearing, from which the energies are extrapolated to none. r²SCAN+rVV10 (cutoff 450 eV) chose the structures. RPBE (420 eV) and PBEsol (420 eV) relaxed those again wherever they give a value, with no wider search. Each of these has its own lattice constant. In the DFT code each final energy had a search for lower electronic states with collinear spins, which doesn't try every magnetic order. There is no spin–orbit, zero-point or thermal term, and no vibrations were calculated. The free atom is in each method's lowest state, which needn't be the real atom's.", "search": "The learned potentials PET-MAD-S v1.6.0 and PET-OMat-S v1.0.0 (with D3) relaxed 200 random, grown and altered starts, and any that split or came within 4.3 Å of its periodic image was dropped. r²SCAN+rVV10 at 450 eV on a 2×2 k-mesh shifted off Γ began to relax 7 of their low structures, and went on with 3, of which 1 had the full settings. A potential also chose some of the relaxations' steps, but every structure here ends on DFT's own forces (at most 0.06 eV/Å, or 0.08 in the other relaxed methods).", "definitions": "A cluster is heaped if an atom sits on top of others, or stands over 1.2 Å above one and clearly further from the slab, so an upright one counts. Any other is called flat, and can be tilted, puckered or even three-dimensional. Either may be a saddle. One under which a bond of the slab has parted counts apart, as reacted. Reactions, alloying and defects weren't searched for. But for their difference, the energies are of the lower of flat and heaped, and a positive binding is a gain.", "known_errors": "This method missed our own marks against measurements. In r²SCAN+rVV10, dimers' binding on metals had a median error of 47% (0.09 eV; always guessing the measured median gives 34%), too strong in 6 of 14, with the right sign in 10 of 11 changes over 0.1 eV. Lone atoms' binding, nearly all on metals, had a median error of 26% (0.53 eV; always guessing the measured median gives 15%), too strong in 21 of 26, with the right sign in 48 of 62 changes over 0.1 eV. Whether the flat cluster of six is the lower gave the observed wetting in 50 of 59 pairs, and wrongly said 'wets' in 9 and 'does not wet' in 0, while guessing that metals alone are wetted gets 50. No nitride, silica or passivated face was among these. A search of twice the effort from another seed, on 25 random pairs of this sort, ended over 0.1 eV lower for 8 of 129 structures and as much higher for 1 (by at most 1.2 eV, or 11% of that one's binding against free atoms). It found 6 forms that the first hadn't, and missed 3. With a denser mesh (and a metal one layer thicker) or a wider sheet, the binding per atom of 12 clusters of four against free atoms moved by at most 0.09 eV (2%). Heaped less flat moved by at most 0.11 eV (10% of its mean size), but for one case whose new search missed the lowest heap, by 2.0 eV.", "energies_eV": {"binding per atom, against lone adatoms": {"r²SCAN+rVV10": 1.29, "RPBE": 1.69, "PBEsol": 2.19}, "binding of the last atom, against a lone adatom": {"r²SCAN+rVV10": 1.73, "RPBE": 2.19, "PBEsol": 2.82}, "energy per atom over the bulk metal": {"r²SCAN+rVV10": 2.76, "RPBE": 2.52, "PBEsol": 2.69}, "binding per atom, against free atoms": {"r²SCAN+rVV10": 3.23, "RPBE": 3.13, "PBEsol": 4.43}}, "agreement_on_the_sign": {"binding per atom, against lone adatoms": "all 3 methods agree"}, "forms_not_found": {"heaped": "The potentials' search gave no heaped structure, so DFT tried none."}, "structures_in_r²SCAN+rVV10": {"surface_cell_ang": [[11.53, 0.0], [5.77, 9.99]], "flat": {"shape": "planar", "raised_atoms": 0, "distances_between_neighbours_ang": [2.25, 2.25, 2.25], "each_atom's_nearest_in_the_slab_ang": ["Ag 2.78, Ag 2.78, Ag 3.11, Ag 3.14", "Ag 2.78, Ag 2.78, Ag 3.12, Ag 3.13", "Ag 2.78, Ag 2.78, Ag 3.11, Ag 3.14"], "heights_over_the_clean_slab's_highest_atom_but_H_ang": [2.17, 2.17, 2.17], "largest_move_of_a_slab_atom_but_H_ang": 0.29, "bader_charge_e": 0.86, "atoms'_Hirshfeld_moments_muB": [0.0, 0.0, 0.0], "moment_of_the_cell_muB": 0.0, "work_function_eV": 3.76, "binding_within_the_cluster_lifted_off_and_frozen_eV": 3.84, "binding_of_that_frozen_cluster_to_the_slab_eV": 5.85, "distance_to_its_periodic_image_ang": 9.6, "atoms_from_its_middle_ang": ["Mo 0.64 -1.13 0.00", "Mo 0.66 1.12 0.00", "Mo -1.30 0.02 0.00"], "nearest_slab_atoms_ang": ["Ag 0.00 -0.01 -2.46", "Ag 1.49 2.58 -2.22", "Ag -2.97 -0.01 -2.22", "Ag 1.50 -2.58 -2.22", "Ag -1.40 2.44 -1.95", "Ag -1.41 -2.44 -1.95", "Ag 2.82 -0.01 -1.95"]}}, "lone_adatom": {"binding_against_the_free_atom_eV": {"r²SCAN+rVV10": 1.94, "RPBE": 1.44, "PBEsol": 2.24}, "in_r²SCAN+rVV10": {"each_atom's_nearest_in_the_slab_ang": ["Ag 2.82, Ag 2.82, Ag 2.84"], "heights_over_the_clean_slab's_highest_atom_but_H_ang": [2.22], "largest_move_of_a_slab_atom_but_H_ang": 0.06, "bader_charge_e": 0.37, "atoms'_Hirshfeld_moments_muB": [4.7], "moment_of_the_cell_muB": 5.1, "work_function_eV": 3.97}}, "free_atom's_unpaired_electrons": {"r²SCAN+rVV10": 6.0, "RPBE": 6.0, "PBEsol": 6.0}, "bulk_metal_cohesive_energy_eV": {"r²SCAN+rVV10": 5.99, "RPBE": 5.65, "PBEsol": 7.12}, "clean_slab_in_r²SCAN+rVV10": {"work_function_eV": 4.53}, "other_runs": "Those of the lone adatom, the clean slab and the other references are in this pair's record of two atoms, and each smaller cluster's in its own.", "run_times": ["search for a cluster's structures on the learned potential PET-MAD-S v1.6.0 (67 atoms): 525 s on 8 vCPUs (AMD EPYC).", "search for a cluster's structures on the learned potential PET-OMat-S v1.0.0 (67 atoms): 151 s on 8 vCPUs (Intel Xeon).", "r²SCAN+rVV10 points of a first look at a cluster (first steps chosen on PET-MAD-S v1.6.0, corrected to them), in the DFT code, 3 runs (67 atoms): 283 to 363 s each on 8 vCPUs (AMD EPYC, Intel Xeon).", "r²SCAN+rVV10 points of a first look at a cluster (first steps chosen on PET-OMat-S v1.0.0, corrected to them), in the DFT code, 4 runs (67 atoms): 333 to 734 s each on 8 vCPUs (Intel Xeon).", "r²SCAN+rVV10 points that relax a cluster (first steps chosen on PET-OMat-S v1.0.0, corrected to them), in the DFT code (67 atoms): 168 s on 8 vCPUs (Intel Xeon).", "r²SCAN+rVV10 points that relax a cluster, with the search for lower states (first steps chosen on PET-MAD-S v1.6.0, corrected to them), in the DFT code (67 atoms): 484 s on 16 vCPUs (AMD EPYC).", "RPBE points that relax a cluster, with the search for lower states (first steps chosen on PET-MAD-S v1.6.0, corrected to them), in the DFT code (67 atoms): 389 s on 16 vCPUs (AMD EPYC).", "PBEsol points that relax a cluster, with the search for lower states (first steps chosen on PET-MAD-S v1.6.0, corrected to them), in the DFT code (67 atoms): 498 s on 16 vCPUs (Intel Xeon).", "r²SCAN+rVV10 single points of a cluster lifted off its slab, with the search for lower states, in the DFT code (3 atoms): 213 s on 8 vCPUs (Intel Xeon)."]}